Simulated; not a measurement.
{"series": "Substitutes for Ta, and its vacancy, at the ⟨100⟩ edge dislocation in Ta", "what_changes": "the defect", "about": "These values are gathered from the members' own records, and the series may have further members that aren't given here. A pair of members is compared in the methods that have both. The methods disagree on it if two put it in opposite orders, each by more than any stated margin, and it's otherwise too close to tell if one is within that margin. Signs are counted likewise. A percentage is null where the mean size is within the margin. Agreement between methods doesn't show that they're right.", "quantities": [{"quantity": "the binding energy at the best place found, in eV (positive for attraction)", "methods_and_checks": ["Plane-wave PAW DFT, on periodic arrays of dislocations 1 to 4 nm apart. PBEsol relaxed the structures, or RPBE those of Fe, Co and Ni, and the other methods are single points. This kind of calculation narrowly missed its check against measurements. r²SCAN gave 9 of 13 bindings within a factor of 1.5 (median error 18%), while H in Al, N in Fe, O in Ta and Ag in Al were 36 to 70% too weak. Differences between like cases had 13 of 16 signs right, but a median error of 53%, where 50% was allowed. That covers only the hosts Al, Fe, Ni, Cu, Ag, Ta and W."], "members": [{"member": "vacancy", "PBEsol": 2.7, "r²SCAN": 2.67, "RPBE": 2.43}, {"member": "Mg", "PBEsol": 0.71, "r²SCAN": 0.64, "RPBE": 0.65}, {"member": "Al", "PBEsol": 1.23, "r²SCAN": 1.31, "RPBE": 1.21}, {"member": "Si", "PBEsol": 2.23, "r²SCAN": 2.36, "RPBE": 2.2}, {"member": "P", "PBEsol": 2.98, "r²SCAN": 3.07, "RPBE": 2.88}, {"member": "S", "PBEsol": 2.92, "r²SCAN": 2.96, "RPBE": 2.63}, {"member": "Ar", "PBEsol": 2.15, "r²SCAN": 2.29, "RPBE": 2.27}, {"member": "Sc", "PBEsol": 1.43, "r²SCAN": 1.47, "RPBE": 1.39}, {"member": "Ti", "PBEsol": 0.62, "r²SCAN": 0.6, "RPBE": 0.52}, {"member": "V", "PBEsol": 1.01, "r²SCAN": 0.95, "RPBE": 0.92}, {"member": "Cr", "PBEsol": 1.28, "r²SCAN": 1.24, "RPBE": 1.17}, {"member": "Mn", "PBEsol": 1.51, "r²SCAN": 1.47, "RPBE": 1.39}, {"member": "Fe", "PBEsol": 1.7, "r²SCAN": 1.58, "RPBE": 1.58}, {"member": "Co", "PBEsol": 1.79, "r²SCAN": 1.69, "RPBE": 1.66}, {"member": "Ni", "PBEsol": 1.76, "r²SCAN": 1.84, "RPBE": 1.62}, {"member": "Cu", "PBEsol": 1.62, "r²SCAN": 1.69, "RPBE": 1.47}, {"member": "Zn", "PBEsol": 1.43, "r²SCAN": 1.49, "RPBE": 1.29}, {"member": "Ga", "PBEsol": 1.5, "r²SCAN": 1.58, "RPBE": 1.41}, {"member": "Ge", "PBEsol": 1.84, "r²SCAN": 1.94, "RPBE": 1.77}, {"member": "Y", "PBEsol": 2.29, "r²SCAN": 2.41, "RPBE": 2.25}, {"member": "Zr", "PBEsol": 1.23, "r²SCAN": 1.32, "RPBE": 1.19}, {"member": "Nb", "PBEsol": 0.08, "r²SCAN": 0.11, "RPBE": 0.08}, {"member": "Mo", "PBEsol": 0.2, "r²SCAN": 0.17, "RPBE": 0.21}, {"member": "Ru", "PBEsol": 0.7, "r²SCAN": 0.73, "RPBE": 0.72}, {"member": "Rh", "PBEsol": 0.83, "r²SCAN": 0.89, "RPBE": 0.84}, {"member": "Pd", "PBEsol": 0.78, "r²SCAN": 0.85, "RPBE": 0.77}, {"member": "Ag", "PBEsol": 0.62, "r²SCAN": 0.67, "RPBE": 0.58}, {"member": "In", "PBEsol": 0.31, "r²SCAN": 0.21, "RPBE": 0.3}, {"member": "Sn", "PBEsol": 0.48, "r²SCAN": 0.51, "RPBE": 0.49}, {"member": "Sb", "PBEsol": 0.74, "r²SCAN": 0.8, "RPBE": 0.76}, {"member": "Hf", "PBEsol": 1.06, "r²SCAN": 1.11, "RPBE": 1.04}, {"member": "W", "PBEsol": 0.13, "r²SCAN": 0.14, "RPBE": 0.17}, {"member": "Re", "PBEsol": 0.32, "r²SCAN": 0.34, "RPBE": 0.38}, {"member": "Os", "PBEsol": 0.56, "r²SCAN": 0.62, "RPBE": 0.63}, {"member": "Ir", "PBEsol": 0.72, "r²SCAN": 0.82, "RPBE": 0.81}, {"member": "Au", "PBEsol": 0.61, "r²SCAN": 0.71, "RPBE": 0.64}, {"member": "Bi", "PBEsol": 0.79, "r²SCAN": 0.69, "RPBE": 0.81}], "agreement": {"margin": 0.03, "all methods": {"on_each_member's_sign": {"agree": 37, "disagree": 0}, "on_each_pair's_order": {"agree": 623, "disagree": 13, "too_close_to_tell": 30}}, "r²SCAN against PBEsol": {"on_each_member's_sign": {"agree": 37, "disagree": 0}, "on_each_pair's_order": {"agree": 632, "disagree": 7, "too_close_to_tell": 27}, "mean_difference": 0.0292, "mean_absolute_difference_as_percent_of_the_mean_size": 5.6, "mean_absolute_difference_in_changes_between_members_as_percent_of_their_mean_size": 9.1}, "RPBE against PBEsol": {"on_each_member's_sign": {"agree": 37, "disagree": 0}, "on_each_pair's_order": {"agree": 635, "disagree": 5, "too_close_to_tell": 26}, "mean_difference": -0.0468, "mean_absolute_difference_as_percent_of_the_mean_size": 6.1, "mean_absolute_difference_in_changes_between_members_as_percent_of_their_mean_size": 11.2}}}]}